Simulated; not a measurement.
{"property": "ideal shear strength", "host": "PtAl2", "host_structure": "fluorite-type", "load": "shear on (0 0 1) along [1 1 0]", "hydrostatic_pressure_GPa": 8, "series": ["The ideal strength of fluorite-type PtAl2 in shear on (0 0 1) along [1 1 0], by pressure"], "definition": "The crystal's (0 0 1) planes, whose normal is z, are sheared evenly towards [1 1 0], which is x, with its atoms and the other five stresses relaxed. The pressure, which is negative in tension, is applied first and kept. Strains are from that state, and stresses are beyond it. The ideal strength is the first peak of the true stress against the engineering strain, along a path that keeps the cell's periodicity and the symmetry that the load leaves. It is an upper bound for a crystal with no defects, and real ones usually fail far below it.", "method": "r²SCAN, PBEsol and RPBE each relaxed the crystal and followed its own path, in VASP 6.6.1 (a patched build), in a cell of 3 atoms with 2,744 k-points and Methfessel–Paxton smearing of 0.2 eV. All values are from plane waves to 600 eV and the PAW datasets Pt_sv_GW and Al. Stresses were corrected for the basis's Pulay stress. An optimiser of ours relaxed whatever the load's symmetry leaves free, until what was left should change the stress by about 1% or 0.02 GPa, though a point, even the peak, can be some 6% high where the crystal is about to give way. The highest point was then nudged, within that symmetry, and relaxed again more tightly. A fall of under 2% or 0.12 GPa isn't counted as a peak. The peak is the highest calculated point, so its strain can be off by half a step, and its stress can be about 2% low. The runs had no spin, and at the highest stress a start from parallel moments found no lower state. r²SCAN's path was tested near its highest stress, and further back if it was unstable there. The test took the phonons by finite displacements (Phonopy), at the 8 wavevectors of a supercell of 24 atoms with 192 k-points, and long waves in every direction from the elastic constants under that stress. It misses instabilities at other wavevectors, and any that has healed by that strain. Wavevectors are in the conventional cell's reciprocal vectors. There is no spin–orbit coupling, zero-point motion or temperature.", "known_errors": "Values of this sort haven't been checked against measurements. In a sample of cases, a finer k-mesh with less smearing moved most peaks by under 1%, but several metals' by up to 7%. Where a curve pauses, the mesh can also decide whether that pause counts as the first peak, and so change the value severalfold. Single points in a second code, our DFT code, on the same structures gave most peak stresses within 2%, and all over 1 GPa within 6%. A metal's first slope is less certain than its peak. ", "peak_stress_GPa": {"r2SCAN": 9.13, "PBEsol": 5.96, "RPBE": 5.86}, "agreement": "The methods span 3.27 GPa, or 47% of their mean size.", "strain_at_the_peak_percent": {"r2SCAN": 31.5, "PBEsol": 21.0, "RPBE": 24.5}, "how_the_path_ends": {"r2SCAN, PBEsol and RPBE": "The stress passes through a smooth peak."}, "earlier_instability": "In r²SCAN the path becomes unstable at about 8.7% strain and 4.2 GPa, which is 46% of its highest stress, by a soft phonon at q = (0.5, 0.5, -0.5). Beyond that the crystal would leave this path. It may fail there, or turn into a less symmetric form that carries more, which wasn't followed.", "unstrained_crystal": {"space_group": "Fm-3m (225)", "conventional_cell_to_which_the_indices_refer": {"r2SCAN": {"a_ang": 5.801}, "PBEsol": {"a_ang": 5.796}, "RPBE": {"a_ang": 5.865}}, "structure_r2SCAN": {"cell_ang": [[2.051, 2.051, 2.9], [2.051, -2.051, 2.9], [4.102, 0.0, 0.0]], "atoms_ang": ["Pt 0.000 0.000 0.000", "Al 2.051 0.000 1.450", "Al 6.153 0.000 4.351"]}}, "path_r2SCAN": {"columns": ["strain_percent", "stress_GPa", "enthalpy_meV_per_atom", "volume_change_percent", "strain_along_z_percent", "the_Al–Al_bond_that_stretches_most_ang"], "rows": ["0.0 | 0.0 | 0.0 | 0.0 | 0.0 | 2.9", "1.4 | 0.72 | 0.5 | 0.0 | 0.0 | 2.919", "3.5 | 1.7 | 3.1 | 0.0 | -0.1 | 2.948", "7.0 | 3.48 | 12.2 | -0.1 | -0.6 | 3.0", "10.5 | 4.93 | 27.3 | -0.2 | -1.6 | 3.064", "14.0 | 6.06 | 46.6 | -0.4 | -2.9 | 3.135", "17.5 | 6.73 | 69.1 | -0.8 | -4.7 | 3.215", "21.0 | 7.39 | 93.9 | -1.3 | -6.6 | 3.295", "24.5 | 7.99 | 121.3 | -2.0 | -8.9 | 3.382", "28.0 | 8.55 | 150.8 | -3.0 | -11.4 | 3.472", "30.5 | 8.86 | 173.2 | -4.0 | -13.4 | 3.539", "31.5 | 9.13 | 182.3 | -4.4 | -14.3 | 3.569", "32.4 | 8.88 | 190.3 | -5.1 | -15.7 | 3.615"]}, "tests_of_stability_r2SCAN": {"columns": ["strain_percent", "lowest_phonon", "stiffness_of_the_softest_long_wave_GPa"], "rows": ["7.0 | 1.09 THz at q = (0.5, 0.5, -0.5) | 16.8", "10.5 | 1.10i THz at q = (0.5, 0.5, -0.5) | -2.7", "14.0 | 1.77i THz at q = (0.5, 0.5, -0.5) | -8.4", "21.0 | 2.46i THz at q = (0.5, 0.5, -0.5) | -29.8", "30.5 | 2.85i THz at q = (0.5, -0.5, 0.5) | -25.2"]}, "path_PBEsol_strain_percent_and_stress_GPa": "0.0 0.0; 1.4 0.68; 3.5 1.59; 7.0 3.2; 10.5 4.47; 14.0 5.44; 15.8 5.68; 16.6 5.73; 17.5 5.71; 21.0 5.96; 24.5 5.82; 28.0 5.31", "path_RPBE_strain_percent_and_stress_GPa": "0.0 0.0; 1.4 0.63; 3.5 1.48; 7.0 2.99; 10.5 4.21; 14.0 5.17; 17.5 5.48; 21.0 5.7; 24.5 5.86; 28.0 5.75", "at_the_highest_stress_r2SCAN": {"space_group": "C2/m (12)", "stresses_xx_yy_zz_yz_xz_xy_GPa_tension_positive": [-0.02, -0.02, -0.01, 0.0, 9.13, 0.0], "bonds_in_the_cell_with_their_lengths_unstrained_and_here_ang": ["2 Al–Al: 2.90 to 3.57", "2 Pt–Al: 2.51 to 2.69", "4 Pt–Al: 2.51 to 2.54", "2 Pt–Al: 2.51 to 2.47", "2 Al–Al: 2.90 to 2.74", "2 Al–Al: 2.90 to 2.65"], "structure": {"cell_ang": [[3.103, 2.142, 2.487], [3.103, -2.142, 2.487], [4.378, 0.0, 0.0]], "atoms_ang": ["Pt 0.000 0.000 0.000", "Al 2.318 0.000 1.366", "Al 8.265 0.000 3.608"]}}, "run_times": ["r²SCAN relaxation of the crystal, in VASP, 2 runs (3 atoms): 144 to 270 s each on 16 vCPUs (AMD EPYC).", "r²SCAN relaxations along the path, in VASP, 4 runs (3 atoms): 1,000 to 1,473 s each on 16 vCPUs (AMD EPYC, Intel Xeon).", "r²SCAN single point at the peak, and a trial of moments, in VASP (3 atoms): 635 s on 16 vCPUs (AMD EPYC).", "r²SCAN phonons and stiffness of the unstrained crystal, in VASP (24 atoms): 1,418 s on 32 vCPUs (AMD EPYC).", "r²SCAN phonons and stiffness of the strained crystal, in VASP, 5 runs (24 atoms): 3,355 to 4,880 s each on 32 vCPUs (AMD EPYC).", "PBEsol relaxation of the crystal, in VASP (3 atoms): 47 s on 16 vCPUs (AMD EPYC).", "PBEsol relaxations along the path, in VASP (3 atoms): 1,074 s on 16 vCPUs (AMD EPYC).", "RPBE relaxation of the crystal, in VASP (3 atoms): 50 s on 16 vCPUs (AMD EPYC).", "RPBE relaxations along the path, in VASP (3 atoms): 976 s on 16 vCPUs (Intel Xeon)."]}